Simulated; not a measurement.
{"property": "nucleation of a metal on a surface: a small cluster, flat against heaped", "metal": "Ir", "atoms": 3, "substrate": "Si(111), with one CH₃ on each top Si atom", "series": ["Ir clusters on Si(111), with one CH₃ on each top Si atom, by the number of atoms", "Clusters of 3 atoms on Si(111), with one CH₃ on each top Si atom, by the metal", "Clusters of 3 Ir atoms, by the substrate"], "slab": "The slab was cut from the bulk crystal, with 3 bilayers and an H-capped back. The lowest bilayer and its H are held. Its cell has 99 atoms. A cluster on top may be only metastable, and bindings can't be compared between metals here.", "method": "Plane-wave PAW DFT, with a dipole correction, a 2×2 k-mesh and 0.03 eV of Gaussian smearing, from which the energies are extrapolated to none. r²SCAN+rVV10 (cutoff 570 eV) chose the structures. PBEsol (510 eV) and rev-vdW-DF2 (510 eV) relaxed those again wherever they give a value, with no wider search. All are on r²SCAN+rVV10's lattice. In the DFT code each final energy had a search for lower electronic states with collinear spins, which doesn't try every magnetic order. There is no spin–orbit, zero-point or thermal term, and no vibrations were calculated. The free atom is in each method's lowest state, which needn't be the real atom's.", "search": "The learned potentials PET-MAD-S v1.6.0 and PET-OMat-S v1.0.0 (with D3) and a third one relaxed 434 random, grown and altered starts, some of them as deep as the lone adatom, and any that split or came within 4.3 Å of its periodic image was dropped. r²SCAN+rVV10 at 450 eV on a 1×1 k-mesh shifted off Γ began to relax 35 of their low structures, and went on with 20, of which 10 had the full settings. A potential also chose some of the relaxations' steps, but every structure here ends on DFT's own forces (at most 0.06 eV/Å, or 0.08 in the other relaxed methods). The lone adatom was relaxed from a structure that another search had found.", "definitions": "A cluster is heaped if an atom sits on top of others, or stands over 1.2 Å above one and clearly further from the slab, so an upright one counts. Any other is called flat, and can be tilted, puckered or even three-dimensional. Either may be a saddle. One under which a bond of the slab has parted counts apart, as reacted. Reactions, alloying and defects weren't searched for. But for their difference, the energies are of the lower of flat and heaped, and a positive binding is a gain.", "known_errors": "This method missed our own marks against measurements. In r²SCAN+rVV10, dimers' binding on metals had a median error of 47% (0.09 eV; always guessing the measured median gives 34%), too strong in 6 of 14, with the right sign in 10 of 11 changes over 0.1 eV. Lone atoms' binding, nearly all on metals, had a median error of 26% (0.53 eV; always guessing the measured median gives 15%), too strong in 21 of 26, with the right sign in 48 of 62 changes over 0.1 eV. Whether the flat cluster of six is the lower gave the observed wetting in 50 of 59 pairs, and wrongly said 'wets' in 9 and 'does not wet' in 0, while guessing that metals alone are wetted gets 50. No nitride, silica or passivated face was among these. A search of twice the effort from another seed, on 25 random pairs of this sort, ended over 0.1 eV lower for 8 of 129 structures and as much higher for 1 (by at most 1.2 eV, or 11% of that one's binding against free atoms). It found 6 forms that the first hadn't, and missed 3. With a denser mesh (and a metal one layer thicker) or a wider sheet, the binding per atom of 12 clusters of four against free atoms moved by at most 0.09 eV (2%). Heaped less flat moved by at most 0.11 eV (10% of its mean size), but for one case whose new search missed the lowest heap, by 2.0 eV.", "doubts": ["Some of these results are doubtful; see the notes after them."], "energies_eV": {"heaped less flat, for the whole cluster (positive if flat is lower)": {"r²SCAN+rVV10": -1.29, "PBEsol": -1.07, "rev-vdW-DF2": -0.48}, "binding per atom, against lone adatoms": {"r²SCAN+rVV10": -2.48, "PBEsol": -2.88, "rev-vdW-DF2": -2.29}, "energy per atom over the bulk metal": {"r²SCAN+rVV10": 4.37, "PBEsol": 4.45, "rev-vdW-DF2": 4.27}, "binding per atom, against free atoms": {"r²SCAN+rVV10": 3.21, "PBEsol": 3.92, "rev-vdW-DF2": 3.44}}, "agreement_on_the_sign": {"heaped less flat, for the whole cluster (positive if flat is lower)": "all 3 methods agree", "binding per atom, against lone adatoms": "all 3 methods agree"}, "changes_of_form": ["Of the flat structures that r²SCAN+rVV10 followed, 7 became heaped and 3 reacted with the surface. So the one that is given may be barely stable, or a saddle."], "reacted_over_the_lowest_intact_in_r²SCAN+rVV10_eV": -9.9, "structures_in_r²SCAN+rVV10": {"surface_cell_ang": [[11.53, 0.0], [-5.77, 9.99]], "flat": {"shape": "a line", "raised_atoms": 0, "distances_between_neighbours_ang": [2.21, 2.21], "each_atom's_nearest_in_the_slab_ang": ["H 2.21", "H 2.91, H 3.15, H 3.25", "H 2.76, H 3.10"], "heights_over_the_clean_slab's_highest_atom_but_H_ang": [2.53, 3.13, 3.03], "largest_move_of_a_slab_atom_but_H_ang": 0.05, "bader_charge_e": -0.05, "atoms'_Hirshfeld_moments_muB": [-1.1, 0.5, 1.7], "moment_of_the_cell_muB": 1.0, "highest_filled_and_lowest_empty_level_on_the_mesh_from_the_vacuum_eV": [-4.71, -4.57], "binding_within_the_cluster_lifted_off_and_frozen_eV": 7.69, "binding_of_that_frozen_cluster_to_the_slab_eV": 0.64, "distance_to_its_periodic_image_ang": 7.2, "atoms_from_its_middle_ang": ["Ir -2.14 0.19 -0.37", "Ir -0.04 -0.13 0.23", "Ir 2.17 -0.06 0.14"], "nearest_slab_atoms_ang": ["H -2.16 0.37 -2.56", "H 1.60 0.42 -2.52", "C -1.63 1.28 -2.92", "H -0.61 1.26 -2.54", "H -0.11 -1.16 -2.49", "H -2.13 2.18 -2.54", "H 3.22 1.12 -2.53", "H -4.00 -1.15 -2.51", "H -2.57 -2.17 -2.49", "H 3.68 -1.15 -2.49", "H -4.47 1.11 -2.50", "C 2.20 1.24 -2.91"]}, "heaped": {"shape": "planar", "raised_atoms": 1, "distances_between_neighbours_ang": [2.35, 2.37, 2.38], "each_atom's_nearest_in_the_slab_ang": ["H 2.02, H 2.04, C 2.36", "H 1.81, C 2.34", "H 4.06"], "heights_over_the_clean_slab's_highest_atom_but_H_ang": [2.11, 2.03, 4.12], "largest_move_of_a_slab_atom_but_H_ang": 0.29, "bader_charge_e": -0.05, "atoms'_Hirshfeld_moments_muB": [0.8, 0.8, 1.4], "moment_of_the_cell_muB": 3.0, "highest_filled_and_lowest_empty_level_on_the_mesh_from_the_vacuum_eV": [-4.45, -3.57], "binding_within_the_cluster_lifted_off_and_frozen_eV": 8.09, "binding_of_that_frozen_cluster_to_the_slab_eV": 1.54, "distance_to_its_periodic_image_ang": 9.2, "atoms_from_its_middle_ang": ["Ir -1.19 -0.05 -0.65", "Ir 1.15 -0.09 -0.72", "Ir 0.04 0.13 1.37"], "nearest_slab_atoms_ang": ["H 1.10 -0.36 -2.51", "H -1.76 0.77 -2.41", "H -1.61 -1.08 -2.36", "C 2.21 -0.21 -2.81", "C -2.16 -0.20 -2.79", "H 2.64 0.74 -2.51", "H 2.84 -1.06 -2.53", "H -3.23 -0.28 -2.59", "H 0.59 2.31 -2.30", "H 0.31 -2.53 -2.32"]}, "reacted": {"shape": "planar", "distances_between_neighbours_ang": [2.87, 2.87], "each_atom's_nearest_in_the_slab_ang": ["Si 2.32, Si 2.38, Si 2.40, Si 2.45, Si 2.46, Si 2.47", "Si 2.25, Si 2.35, Si 2.36", "Si 2.32, Si 2.39, Si 2.39, Si 2.45, Si 2.46, Si 2.47"], "heights_over_the_clean_slab's_highest_atom_but_H_ang": [-2.2, -2.15, -2.16], "slab_bonds_parted": {"Si–Si": 2}, "largest_move_of_a_slab_atom_but_H_ang": 1.26, "bader_charge_e": -4.58, "atoms'_Hirshfeld_moments_muB": [0.0, 0.0, 0.0], "moment_of_the_cell_muB": 0.0, "work_function_eV": 3.08, "distance_to_its_periodic_image_ang": 8.0, "atoms_from_its_middle_ang": ["Ir 1.54 -1.16 -0.03", "Ir -1.30 -0.76 0.02", "Ir -0.24 1.91 0.01"], "nearest_slab_atoms_ang": ["Si 0.24 0.13 1.40", "Si -0.18 -2.70 -0.67", "Si -2.42 1.20 -0.66", "Si 1.96 1.14 -0.50", "Si 3.61 -2.38 -0.49", "Si -0.24 4.32 -0.48", "Si 3.75 -0.17 0.46", "Si -2.23 3.30 0.42", "Si 1.72 -3.58 0.42", "Si 1.74 3.32 0.47", "Si -2.20 -3.24 0.40", "Si -3.93 -0.25 0.39", "H 1.13 -2.78 2.68", "H -3.02 -0.14 2.71", "H -1.30 3.38 2.71", "Si -4.19 -2.40 -0.48", "H 3.38 -0.93 2.80", "C -2.31 3.27 2.32", "H 1.57 2.49 2.82", "H -2.49 -2.44 2.72"]}}, "lone_adatom": {"binding_against_the_free_atom_eV": {"r²SCAN+rVV10": 5.69, "PBEsol": 6.8, "rev-vdW-DF2": 5.74}, "in_r²SCAN+rVV10": {"each_atom's_nearest_in_the_slab_ang": ["Si 2.34, Si 2.35, Si 2.36, Si 2.38, Si 2.39, Si 2.43"], "heights_over_the_clean_slab's_highest_atom_but_H_ang": [-2.41], "largest_move_of_a_slab_atom_but_H_ang": 0.25, "atoms'_Hirshfeld_moments_muB": [0.1], "moment_of_the_cell_muB": 0.5, "work_function_eV": 3.37}}, "free_atom's_unpaired_electrons": {"r²SCAN+rVV10": 3.0, "PBEsol": 3.0, "rev-vdW-DF2": 3.0, "HSE06+D3(BJ)": 3.0}, "bulk_metal_cohesive_energy_eV": {"r²SCAN+rVV10": 7.58, "PBEsol": 8.38, "rev-vdW-DF2": 7.71}, "clean_slab_in_r²SCAN+rVV10": {"band_edges_from_the_vacuum_on_a_3x3_mesh_through_Gamma_eV": [-3.96, -2.72]}, "other_runs": "Those of the lone adatom, the clean slab and the other references are in this pair's record of two atoms, and each smaller cluster's in its own.", "notes_on_the_results": {"doubts": ["The lone adatom lies 2.4 Å below the slab's highest atom but H, and so in the surface or a hollow of it.", "In r²SCAN+rVV10 the lone adatom has sunk into the surface, while 3 of the 3 atoms of the cluster that the energies use lie over 1.5 Å higher. So its bindings against lone adatoms include the cost of bringing those up, and don't say how atoms bind when they meet on top of the surface.", "With 2 Ir, a flat structure that was about 2.3 eV lower on the rough settings didn't keep that form as it was relaxed further. So the heaped one that is left lies high, and the energies that would rest on it are left out.", "With 2 and 3 Ir a reacted structure lies lower in r²SCAN+rVV10, so the intact ones that the energies use are only metastable."]}, "run_times": ["relaxations with a learned potential, and not DFT, 4 runs (102 atoms): 1 to 16 s each on one shared H100.", "search for a cluster's structures on the learned potential PET-MAD-S v1.6.0 (102 atoms): 618 s on 8 vCPUs (Intel Xeon).", "search for a cluster's structures on the learned potential PET-OMat-S v1.0.0 (102 atoms): 1,124 s on 8 vCPUs (AMD EPYC).", "r²SCAN+rVV10 points of a first look at a cluster, in the DFT code, 6 runs (102 atoms): 101 to 470 s each on 8 vCPUs (AMD EPYC, Intel Xeon).", "r²SCAN+rVV10 points of a first look at a cluster (first steps chosen on PET-OMat-S v1.0.0, corrected to them), in the DFT code, 8 runs (102 atoms): 113 to 467 s each on 8 vCPUs (AMD EPYC, Intel Xeon).", "r²SCAN+rVV10 points of a first look at a cluster (first steps chosen on PET-MAD-S v1.6.0, corrected to them), in the DFT code, 8 runs (102 atoms): 283 to 572 s each on 8 vCPUs (AMD EPYC, Intel Xeon).", "r²SCAN+rVV10 points that relax a cluster (first steps chosen on PET-MAD-S v1.6.0, corrected to them), in the DFT code, 7 runs (102 atoms): 143 to 1,045 s each on 8 vCPUs (AMD EPYC, Intel Xeon).", "r²SCAN+rVV10 points that relax a cluster, in the DFT code, 2 runs (102 atoms): 35 to 1,318 s each on 8 vCPUs (AMD EPYC).", "r²SCAN+rVV10 points that relax a cluster (first steps chosen on PET-OMat-S v1.0.0, corrected to them), in the DFT code, 5 runs (102 atoms): 141 to 890 s each on 8 vCPUs (AMD EPYC, Intel Xeon).", "r²SCAN+rVV10 points that relax a cluster, with the search for lower states (first steps chosen on PET-MAD-S v1.6.0, corrected to them), in the DFT code, 5 runs (102 atoms): 379 to 2,130 s each on 16 vCPUs (AMD EPYC, Intel Xeon).", "r²SCAN+rVV10 points that relax a cluster, with the search for lower states, in the DFT code, 2 runs (102 atoms): 557 to 1,164 s each on 16 vCPUs (AMD EPYC, Intel Xeon).", "r²SCAN+rVV10 points that relax a cluster, with the search for lower states (first steps chosen on PET-OMat-S v1.0.0, corrected to them), in the DFT code, 2 runs (102 atoms): 391 to 715 s each on 16 vCPUs (AMD EPYC, Intel Xeon 6975P-C).", "search for a cluster's structures at the lone adatom's depth, on the learned potential PET-MAD-S v1.6.0, 4 runs (102 atoms): 151 to 384 s each on 16 vCPUs (AMD EPYC).", "search for a cluster's structures at the lone adatom's depth, on the learned potential PET-OMat-S v1.0.0, 4 runs (102 atoms): 103 to 274 s each on 16 vCPUs (AMD EPYC, Intel Xeon).", "r²SCAN+rVV10 points of a first look at a cluster (first steps chosen on PET-MAD-S v1.6.0, corrected to them), in the DFT code, 9 runs (102 atoms): 21 to 56 s each on one H100.", "r²SCAN+rVV10 points of a first look at a cluster (first steps chosen on PET-OMat-S v1.0.0, corrected to them), in the DFT code, 3 runs (102 atoms): 19 to 56 s each on one H100.", "r²SCAN+rVV10 points that relax a cluster (first steps chosen on PET-OMat-S v1.0.0, corrected to them), in the DFT code, 3 runs (102 atoms): 16 to 34 s each on one H100.", "r²SCAN+rVV10 points that relax a cluster (first steps chosen on PET-MAD-S v1.6.0, corrected to them), in the DFT code, 2 runs (102 atoms): 18 to 30 s each on one H100.", "r²SCAN+rVV10 points that relax a cluster, with the search for lower states (first steps chosen on PET-OMat-S v1.0.0, corrected to them), in the DFT code, 2 runs (102 atoms): 44 to 49 s each on one H100.", "PBEsol points that relax a cluster, with the search for lower states (first steps chosen on PET-OMat-S v1.0.0, corrected to them), in the DFT code (102 atoms): 585 s on 16 vCPUs (Intel Xeon).", "rev-vdW-DF2 points that relax a cluster, with the search for lower states (first steps chosen on PET-OMat-S v1.0.0, corrected to them), in the DFT code (102 atoms): 1,327 s on 16 vCPUs (AMD EPYC 9755).", "r²SCAN+rVV10 single points of a cluster lifted off its slab, with the search for lower states, in the DFT code, 2 runs (3 atoms): 227 to 262 s each on 8 vCPUs (AMD EPYC, Intel Xeon).", "PBEsol points that relax a cluster, with the search for lower states (first steps chosen on PET-MAD-S v1.6.0, corrected to them), in the DFT code (102 atoms): 164 s on 16 vCPUs (AMD EPYC).", "rev-vdW-DF2 points that relax a cluster, with the search for lower states (first steps chosen on PET-MAD-S v1.6.0, corrected to them), in the DFT code (102 atoms): 162 s on 16 vCPUs (AMD EPYC)."]}